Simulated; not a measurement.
{"series": "Adsorption of the chlorosilanes on a free sheet of graphene", "what_changes": "the number of Cl", "about": "These values are gathered from the members' own records, and the series may have further members that aren't given here. A pair of members is compared in the methods that have both. The methods disagree on it if two put it in opposite orders, each by more than any stated margin, and it's otherwise too close to tell if one is within that margin. Signs are counted likewise. A percentage is null where the mean size is within the margin. Agreement between methods doesn't show that they're right.", "quantities": [{"quantity": "adsorption energy, in eV", "methods_and_checks": ["Plane-wave PAW DFT, with one adsorbate in a periodic slab's cell. A learned potential proposed the poses, r²SCAN+rVV10 relaxed the best, and the other functionals took its lowest structure, which they relaxed again on metals and left as it was elsewhere, so another form may be lower in them. Each value is for the lowest structure found in which the adsorbate stays whole, counted from the clean slab and the free adsorbate, and is negative for binding. A member that reacted in every start, or in effect in its lowest structure, is missing. Reactions weren't searched for and no barrier was calculated, so a member with no remark on a lower product may be only metastable too. Members can also differ in their cell, as each one's coverage shows, and unlike surfaces in their slab's thickness and in how fully they're ended."], "members": [{"member": "SiH4", "note": "0.8 per nm²; no bond to the surface; its class is unchecked against measurements", "r²SCAN+rVV10": -0.21, "rev-vdW-DF2": -0.21, "RPBE-D3": -0.2}, {"member": "SiH2Cl2", "note": "0.8 per nm²; no bond to the surface; its class is unchecked against measurements", "r²SCAN+rVV10": -0.33, "rev-vdW-DF2": -0.32, "RPBE-D3": -0.32}, {"member": "SiHCl3", "note": "0.8 per nm²; no bond to the surface; its class is unchecked against measurements", "r²SCAN+rVV10": -0.37, "rev-vdW-DF2": -0.36, "RPBE-D3": -0.35}, {"member": "SiCl4", "note": "0.8 per nm²; no bond to the surface; its class is unchecked against measurements", "r²SCAN+rVV10": -0.38, "rev-vdW-DF2": -0.37, "RPBE-D3": -0.36}], "agreement": {"margin": 0.05, "all methods": {"on_each_member's_sign": {"agree": 4, "disagree": 0}, "on_each_pair's_order": {"agree": 3, "disagree": 0, "too_close_to_tell": 3}}, "rev-vdW-DF2 against r²SCAN+rVV10": {"on_each_member's_sign": {"agree": 4, "disagree": 0}, "on_each_pair's_order": {"agree": 3, "disagree": 0, "too_close_to_tell": 3}, "mean_difference": 0.0075, "mean_absolute_difference_as_percent_of_the_mean_size": 2.3, "mean_absolute_difference_in_changes_between_members_as_percent_of_their_mean_size": 5.5}, "RPBE-D3 against r²SCAN+rVV10": {"on_each_member's_sign": {"agree": 4, "disagree": 0}, "on_each_pair's_order": {"agree": 3, "disagree": 0, "too_close_to_tell": 3}, "mean_difference": 0.015, "mean_absolute_difference_as_percent_of_the_mean_size": 4.7, "mean_absolute_difference_in_changes_between_members_as_percent_of_their_mean_size": 7.3}}}]}